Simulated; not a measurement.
{"formula": "VPd3", "space_group": "I4/mmm", "property": "Bader charges", "method": {"name": "r²SCAN, with Bader's analysis of the density", "program": "our DFT code", "known_error": "In our tests on over 100 crystals, our DFT code's and VASP's mean charges of an element differed by 0.01 e in the median, and by about 0.3 e at most, in perchlorates, where our DFT code's match a calculation with all the electrons."}, "notes": ["A Bader charge is not an oxidation state: in a salt it's usually smaller, and in an alloy it also counts how the atoms share the space.", "Our own script averages the atoms' charges, and gives any maximum of the density on a bond between two like atoms of a non-metal or metalloid to those atoms.", "Electrons between the atoms, as in an electride, count as an atom's unless the density has a maximum there.", "The remaining notes are on the crystal's structure and ground state.", "A crystal with this formula and space group has been made, but this one began from another, predicted structure, and needn't have the same arrangement of atoms.", "r²SCAN can give a metal moments that are too large, or that the real one lacks, and can choose the wrong order."], "structure": {"cell": {"a": 3.87, "c": 15.568}, "sites": [["V", "4e", 0, 0, 0.1279], ["Pd", "4c", 0, 0.5, 0], ["Pd", "4d", 0, 0.5, 0.25], ["Pd", "4e", 0, 0, 0.3764]], "relaxed_in": "r²SCAN", "starting_structure": "a guess, made by putting other elements into another crystal's structure, and relaxing or resizing it with learned potentials"}, "values": {"mean_charges_e": {"V": 1.26, "Pd": -0.42}, "mean_basin_volumes_Å3": {"V": 10.2, "Pd": 16.0}}, "ground_state": {"method": "r²SCAN", "program": "our DFT code", "energy_above_hull_meV_per_atom": 0, "magnetic_order": "antiferromagnetic"}, "run_times": {"this_property": ["Our DFT code, r²SCAN single point with Bader charges (16 atoms, 400 k-points, spin-polarised): 1.7 min on 16 vCPUs (Intel Xeon)."]}}